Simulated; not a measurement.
{"formula": "Zn2(PO4)F", "space_group": "C2/c", "property": "dielectric response", "method": {"name": "r²SCAN perturbation theory, at 0 K", "program": "dft", "known_error": "In our tests against measurements, in r²SCAN, electronic permittivities of main-group and closed-shell compounds were typically 4% too high (65 crystals)."}, "notes": ["The indices and the reflectance, at normal incidence, hold well below the gap and above the vibrations, and the polarisability is by Clausius and Mossotti's relation. A single permittivity is a mean over directions, and the single index and the reflectance follow from the mean electronic permittivity. The principal indices are listed lowest first, and the birefringence is their spread.", "Tensors have x along a and y in the plane of a and b, and a Born tensor is that of the atom at its site's listed position, with a row for each direction of the field. An element's sites are numbered in the structure's order.", "The listed frequencies are harmonic, at Γ and transverse, with each degenerate set given once, and a negative one is imaginary. Stability away from Γ wasn't calculated.", "The remaining notes are on the crystal's structure and ground state.", "The gap in r²SCAN is typically 20 to 30% too narrow, by our tests."], "caution": "Some of these results are doubtful; see the notes after them.", "structure": {"cell": {"a": 12.875, "b": 6.373, "c": 9.709, "beta": 118.26}, "sites": [["Zn", "8f", 0.0594, 0.2244, 0.0056], ["Zn", "8f", 0.1579, 0.394, 0.3592], ["P", "8f", 0.1742, 0.0986, 0.8066], ["O", "8f", 0.0792, 0.0437, 0.6401], ["O", "8f", 0.1321, 0.2898, 0.8649], ["O", "8f", 0.1925, 0.0834, 0.4201], ["O", "8f", 0.2094, 0.3489, 0.1946], ["F", "8f", 0.0174, 0.3892, 0.3956]], "relaxed_in": "r²SCAN", "starting_structure": "a guess, made by putting other elements into another crystal's structure, and relaxing or resizing it with learned potentials"}, "values": {"static_permittivity": null, "electronic_permittivity": 2.96, "ionic_permittivity": null, "refractive_index": 1.72, "principal_refractive_indices": [1.71, 1.718, 1.731], "birefringence": 0.021, "reflectance_below_the_gap": 0.07, "electronic_polarisability_Å3_per_formula_unit": 8.27, "static_permittivity_tensor": null, "electronic_permittivity_tensor": [[2.93, 0, -0.02], [0, 2.95, 0], [-0.02, 0, 2.99]], "born_charges_e": [{"site": "Zn1", "mean": 2.37, "tensor": [[2.43, 0.2, 0.01], [0.11, 2.2, 0.15], [-0.01, 0.07, 2.48]]}, {"site": "Zn2", "mean": 2.39, "tensor": [[2.29, -0.13, -0.12], [-0.09, 2.57, 0.04], [0, 0.06, 2.3]]}, {"site": "P", "mean": 3.56, "tensor": [[3.58, -0.07, 0.1], [0.09, 3.41, 0.05], [-0.1, 0.13, 3.7]]}, {"site": "O1", "mean": -1.78, "tensor": [[-1.39, 0.17, -0.52], [0.1, -1.44, -0.33], [-0.48, -0.29, -2.5]]}, {"site": "O2", "mean": -1.77, "tensor": [[-1.66, 0.35, 0.35], [0.33, -2.16, -0.33], [0.38, -0.37, -1.47]]}, {"site": "O3", "mean": -1.76, "tensor": [[-1.14, 0.08, 0.01], [0.13, -2.22, -0.49], [-0.02, -0.48, -1.93]]}, {"site": "O4", "mean": -1.76, "tensor": [[-2.51, -0.32, 0.09], [-0.39, -1.25, -0.16], [0.17, -0.15, -1.51]]}, {"site": "F", "mean": -1.26, "tensor": [[-1.6, -0.23, 0.08], [-0.23, -1.11, 0.09], [0.06, 0.03, -1.07]]}], "infrared_active_frequencies_cm-1": [-79, 61, 99, 112, 117, 133, 144, 158, 159, 166, 182, 191, 205, 209, 214, 234, 243, 244, 255, 268, 279, 320, 321, 333, 339, 414, 418, 457, 464, 496, 511, 561, 579, 585, 598, 611, 618, 958, 964, 1007, 1011, 1017, 1020, 1042, 1047], "permittivity_that_each_adds": null, "other_optical_frequencies_cm-1": [83, 83, 116, 116, 129, 135, 136, 151, 154, 159, 165, 177, 185, 189, 191, 205, 222, 225, 240, 265, 266, 272, 277, 285, 308, 330, 364, 369, 417, 425, 451, 460, 464, 474, 564, 574, 597, 598, 614, 630, 973, 975, 1014, 1018, 1040, 1077, 1084, 1136], "highest_polar_longitudinal_frequency_cm-1": 1133}, "ground_state": {"method": "r²SCAN", "program": "dft", "energy_above_hull_meV_per_atom": 0, "magnetic_order": "none"}, "notes_on_the_results": {"notes": ["The static permittivity is too unsure to count as a result. A vibration at Γ is imaginary, at 79i cm⁻¹, so in r²SCAN the crystal would distort, unless zero-point motion or heat holds it. The ions' response holds only at a minimum. Moving the atoms along the vibration at 79i cm⁻¹ would lower the space group to Cc. From the electrons and the real vibrations alone, the static permittivity would be 9.67 along b, and from 7.50 to 8.73 in the plane of a and c, with a mean of 8.63. That leaves out a polar vibration that came out imaginary or at zero, so a real crystal's value may be far higher for a field along that vibration's dipole.", "The lowest optical vibration's kinetic energy is 75% F and 20% Zn, and the highest one's 60% O and 40% P.", "By site, the lowest vibration's kinetic energy is 75% F and 10% Zn2.", "The structure's symmetry forbids piezoelectricity."]}, "run_times": {"this_property": ["r²SCAN DFPT Γ-point phonons, permittivity and Born charges with their ground state (32 atoms, 30 k-points, further k-points of its own for the field's response): 1.9 min on 16 vCPUs (Intel Xeon)."]}}